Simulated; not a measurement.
{"material": "F-43m BN(100) on P6₃/mmc LaSeF(10-10)", "family": "junctions of semiconductors and insulators", "design": {"substrate": "LaSeF", "film": "BN F-43m", "fit": 1}, "method": "One abrupt interface between two stoichiometric slabs in vacuum, at 0 K, with the film strained to the substrate. Indices are on the axes of each space group's standard setting. Each crystal was relaxed beforehand in r²SCAN+rVV10 in VASP. The learned potential PET-MAD ranked its faces and endings, and with D3 chose the arrangement, and but for magnetic metals and some other magnets set the film's thinning and inner displacements and each slab's far face, which DFT holds as they are. r²SCAN+rVV10 in our DFT code (PAW, 480 eV, dipole correction) relaxed up to 6 Å on each side of the interface, and the same atoms of each slab alone, for up to three pairs of endings. The values are those of the pair with the highest work of separation less the cost of its two cuts, which is the potential's less what the bare slabs gain in DFT. Band edges are those of the unstrained bulk crystals in HSE06, plus any spin–orbit shift from r²SCAN in VASP, lined up by the atoms' potentials in each slab's middle, and followed to the interface along any field there.", "check_against_measurements": {"summary": "The valence offsets were compared with published measurements on 103 pairs, whatever face was measured, and the conduction offsets on 40, many of them derived from measured gaps. They were 0.91 and 0.93 eV off (root mean square). Half of the valence offsets were within 0.38 eV, but 19 missed by over 1 eV, and the worst by 3.9 eV. Sorted afterwards, those with a face that is said to be made neutral by a partly filled plane, or with a warning of a field, did no better than predicting no change, and those with a gap of over 6 eV were about 1.2 eV off. The work and the dipole are unchecked. About a fifth of the library was added after this comparison: most of its magnets, ordered alloys and semimetals, every crystal of over 24 atoms, and those with Pr, Nd or a noble gas.", "properties": {"valence offset": {"bar": "missed, with a mean error in a change of 0.92 eV, against a bar of 0.35 and 1.76 for predicting no change", "least_change_taken_as_resolved": "0.95 eV"}, "conduction offset": {"bar": "missed, with a mean error in a change of 0.70 eV, against a bar of 0.35 and 1.42 for predicting no change", "least_change_taken_as_resolved": "0.95 eV"}}}, "known_limit": "Our DFT code often warns that a k-mesh, which is shifted off Γ, lacks the crystal's symmetry. For 107 bulk crystals with that warning, the HSE06 gaps were within 0.1 eV of VASP's. Its effect on the slabs is untested.", "warnings": ["Nothing tests how far the two crystals would react in time, or whether this interface could be grown. Other faces, endings or oxygen contents can give very different values."], "caution": "Some of these results are doubtful; see the notes after them.", "substrate": {"formula": "LaSeF", "space_group": "P6_3/mmc", "lattice_lengths_A": [4.205, 4.205, 8.193], "face": "(10-10)", "cells_in_the_ending": 1, "outer_planes_before_relaxing": "F, La at 1.2 Å, Se₂ at 2.4 Å", "on_the_relaxed_bare_face": "each element's outermost atom lies at a depth of 0.0 Å for F, 1.2 Å for La and 2.4 Å for Se", "hse06_gap_eV": 2.45, "r2scan_rvv10_gap_without_spin_orbit_coupling_eV": 2.08, "spin_orbit_coupling_included": true, "bare_ionisation_energy_eV": 5.4, "bare_electron_affinity_eV": 2.96}, "film": {"formula": "BN", "space_group": "F-43m", "lattice_lengths_A": [3.611, 3.611, 3.611], "face": "(100)", "cells_in_the_ending": 2, "outer_planes_before_relaxing": "N, B₂ at 0.9 Å, N₂ at 1.8 Å, B₂ at 2.7 Å", "on_the_relaxed_bare_face": "each element's outermost atom lies at a depth of 0.0 Å for N and 0.9 Å for B", "note": "The lattice lengths are the unstrained crystal's, and the bare levels the strained film's.", "hse06_gap_eV": 5.79, "r2scan_rvv10_gap_without_spin_orbit_coupling_eV": 4.96, "spin_orbit_coupling_included": false, "bare_ionisation_energy_eV": 10.09, "bare_electron_affinity_eV": 4.3}, "fit": "10 cells of BN(100) on 2 of LaSeF(10-10), with [02-1] along [0001], in 68.9 Å² and 220 atoms; the film is strained by +4.2% and +1.5% in the plane and −1.3% along its normal", "values": {"valence_offset_eV": -2.34, "conduction_offset_eV": 1.01, "work_of_separation_J_per_m2": 1.37, "shortest_distance_across_A": 1.45, "interface_dipole_eV": 2.35, "alignment": "straddling (type I), with the lower conduction edge in LaSeF and the higher valence edge in LaSeF"}, "standard_errors": {}, "definitions": {"valence_offset_eV": "The film's valence edge less the substrate's.", "conduction_offset_eV": "The film's conduction edge less the substrate's.", "work_of_separation_J_per_m2": "The energy to part the interface into two relaxed slabs, with the film still strained.", "shortest_distance_across_A": "The shortest distance between an atom of the substrate and one of the film.", "interface_dipole_eV": "How far joining raises the film's levels against the substrate's, from where a common vacuum level puts them."}, "search": ["the learned potential PET-MAD, with D3's dispersion, relaxed 32 placings of 2 pairs of endings, and has a work of separation of 1.36 J/m² for this one", "LaSeF ends, before relaxing and in one cell of its face, in F, La at 1.2 Å, Se₂ at 2.4 Å", "BN(100) is made neutral by a partly filled outer plane, and ends, before relaxing and in 2 cells of its face, in N, B₂ at 0.9 Å, N₂ at 1.8 Å, B₂ at 2.7 Å"], "other_endings": ["in the same DFT with BN ending in B, N₂ at 0.9 Å, B₂ at 1.8 Å, N₂ at 2.7 Å, which ranks 0.50 J/m² behind: valence offset −0.24 eV, conduction offset +3.11 eV, dipole +1.01 eV and work of separation 0.61 J/m², with a bare ionisation energy of 6.66 eV for BN and B–F nearest across (its joined cell's furthest atom, of F, moved 1.11 Å; less sure, for a field in a slab)"], "bonding": "shortest distance across 1.45 Å (B–F, the film's atom first); contacts within 1.17 times their covalent radii and 0.7 Å of both atoms' shortest: B–F 2.9 per nm² at 1.45–1.48 Å, N–La 2.9 per nm² at 2.41 Å", "structure": {"cell_A": [[0.0, 8.193, 0.0], [-8.411, 0.0, 0.0], [0.0, 0.0, 48.0]], "symbols": "F La Se Se La F La F Se Se La F La F Se Se La F La F Se Se La F La F Se Se La F F La Se Se La F La F Se Se La F La F Se Se La F La F Se Se La F La F Se Se La F N B B N N B B N N B B N N B B N N B B N N B B N N B B N N B B N N B B N N B B N N B B N N B B N N B B N N B B N N B B N N B B N N B B N N B B N N B B N N B B N N B B N N B B N N B B N N B B N N B B N N B B N N B B N N B B N N B B N N B B N N B B N N B B N N B B N N B B N N B B N N B B N N B B N N B B N N B B N N B B N", "substrate_atoms": 60, "positions_from_the_learned_potential_A": [[-8.41, 2.05, 6.88], [-2.1, 2.05, 8.09], [-8.41, 8.16, 9.25], [-8.41, 4.13, 9.25], [-2.1, 6.14, 10.44], [-2.1, 2.05, 10.45], [-4.2, 2.05, 11.66], [-4.2, 6.14, 11.68], [-2.11, 8.19, 12.88], [-2.11, 4.1, 12.88], [-0.0, 6.14, 14.1], [-0.0, 2.05, 14.1], [-2.1, 2.05, 15.31], [-2.1, 6.14, 15.31], [-0.0, 0.0, 16.52], [-0.0, 4.1, 16.52], [-2.1, 6.14, 17.74], [-2.1, 2.05, 17.74], [-4.21, 2.05, 18.95], [-4.21, 6.14, 18.95], [-2.12, 0.03, 20.15], [-2.11, 4.07, 20.14], [-0.0, 6.14, 21.36], [-8.4, 2.05, 21.4], [-2.1, 2.06, 22.7], [-2.12, 6.12, 22.5], [-4.21, 8.19, 23.77], [-4.23, 4.14, 23.86], [-2.07, 5.9, 24.9], [-5.15, 7.63, 26.87], [-4.21, 2.05, 6.88], [-6.31, 2.05, 8.09], [-4.2, 8.16, 9.25], [-4.2, 4.13, 9.25], [-6.31, 6.14, 10.44], [-6.31, 2.05, 10.45], [-8.41, 2.05, 11.66], [-8.41, 6.14, 11.68], [-6.31, 8.19, 12.88], [-6.31, 4.1, 12.88], [-4.21, 6.14, 14.1], [-4.21, 2.05, 14.1], [-6.31, 2.05, 15.31], [-6.31, 6.14, 15.31], [-4.21, 0.0, 16.52], [-4.21, 4.1, 16.52], [-6.31, 6.14, 17.74], [-6.31, 2.05, 17.74], [-8.41, 2.05, 18.95], [-8.41, 6.14, 18.95], [-6.31, 0.03, 20.14], [-6.31, 4.08, 20.15], [-4.23, 6.16, 21.39], [-4.19, 2.08, 21.41], [-6.28, 2.09, 22.64], [-6.33, 6.17, 22.53], [-0.11, 8.18, 23.73], [-8.33, 4.09, 23.76], [-6.43, 6.46, 24.95], [-0.12, 5.98, 26.83], [-7.12, 2.77, 41.12], [-6.79, 3.72, 40.18], [-0.71, 5.09, 40.19], [-7.95, 4.41, 39.37], [-0.39, 1.95, 39.38], [-2.46, 3.99, 38.47], [-8.4, 3.18, 38.47], [-7.11, 2.76, 37.6], [-1.23, 3.58, 37.59], [-6.69, 3.99, 36.7], [-0.8, 4.81, 36.7], [-7.95, 4.4, 35.81], [-0.38, 1.95, 35.81], [-2.49, 3.99, 34.92], [-8.37, 3.17, 34.92], [-7.11, 2.76, 34.03], [-1.23, 3.58, 34.03], [-1.65, 2.36, 33.14], [-0.8, 4.81, 33.14], [-7.95, 4.4, 32.25], [-0.38, 1.95, 32.25], [-2.49, 3.99, 31.36], [-8.37, 3.17, 31.36], [-7.11, 2.76, 30.47], [-1.23, 3.57, 30.46], [-1.66, 2.32, 29.6], [-0.8, 4.83, 29.6], [-7.97, 4.39, 28.66], [-0.38, 1.95, 28.67], [-2.22, 3.89, 27.9], [-0.29, 3.27, 27.86], [-1.29, 3.56, 26.92], [-3.75, 4.41, 41.12], [-3.42, 5.35, 40.18], [-5.76, 6.73, 40.19], [-4.59, 6.04, 39.37], [-5.43, 3.58, 39.38], [-7.51, 5.62, 38.47], [-5.03, 4.82, 38.47], [-3.75, 4.4, 37.6], [-6.27, 5.22, 37.59], [-3.33, 5.63, 36.7], [-5.85, 6.45, 36.7], [-4.59, 6.04, 35.81], [-5.43, 3.58, 35.81], [-7.53, 5.63, 34.92], [-5.01, 4.81, 34.92], [-3.75, 4.4, 34.03], [-6.27, 5.22, 34.03], [-6.69, 3.99, 33.14], [-5.85, 6.45, 33.14], [-4.59, 6.04, 32.25], [-5.43, 3.58, 32.25], [-7.53, 5.63, 31.36], [-5.01, 4.81, 31.36], [-3.76, 4.42, 30.48], [-6.28, 5.21, 30.46], [-6.72, 3.97, 29.58], [-5.86, 6.47, 29.57], [-4.57, 6.01, 28.65], [-5.44, 3.59, 28.69], [-7.44, 5.56, 27.73], [-5.31, 4.89, 27.9], [-6.27, 5.17, 26.93], [-5.43, 7.68, 41.12], [-5.11, 0.44, 40.18], [-7.44, 1.82, 40.19], [-6.27, 1.13, 39.37], [-7.11, 6.86, 39.38], [-0.78, 0.71, 38.47], [-6.72, 8.1, 38.47], [-5.43, 7.68, 37.6], [-7.95, 0.31, 37.59], [-5.01, 0.72, 36.7], [-7.53, 1.54, 36.7], [-6.27, 1.13, 35.81], [-7.11, 6.86, 35.81], [-0.8, 0.72, 34.92], [-6.69, 8.09, 34.92], [-5.43, 7.68, 34.03], [-7.95, 0.31, 34.03], [-8.37, 7.27, 33.14], [-7.53, 1.54, 33.14], [-6.27, 1.13, 32.25], [-7.11, 6.86, 32.25], [-0.8, 0.72, 31.36], [-6.69, 8.09, 31.36], [-5.42, 7.68, 30.47], [-7.96, 0.3, 30.46], [-8.36, 7.25, 29.58], [-7.53, 1.56, 29.6], [-6.26, 1.14, 28.71], [-7.1, 6.85, 28.66], [-0.47, 0.62, 27.85], [-6.92, 8.19, 27.91], [-7.87, 0.34, 26.94], [-2.07, 1.13, 41.12], [-1.74, 2.08, 40.18], [-4.07, 3.45, 40.19], [-2.91, 2.77, 39.37], [-3.75, 0.31, 39.38], [-5.83, 2.35, 38.47], [-3.35, 1.54, 38.47], [-2.07, 1.13, 37.6], [-4.59, 1.95, 37.59], [-1.65, 2.36, 36.7], [-4.17, 3.17, 36.7], [-2.91, 2.76, 35.81], [-3.75, 0.31, 35.81], [-5.85, 2.36, 34.92], [-3.33, 1.54, 34.92], [-2.07, 1.13, 34.03], [-4.59, 1.95, 34.03], [-5.01, 0.72, 33.14], [-4.17, 3.17, 33.14], [-2.91, 2.76, 32.25], [-3.75, 0.31, 32.25], [-5.85, 2.36, 31.36], [-3.33, 1.54, 31.36], [-2.07, 1.12, 30.47], [-4.59, 1.95, 30.48], [-5.0, 0.69, 29.6], [-4.17, 3.21, 29.61], [-2.91, 2.78, 28.7], [-3.72, 0.31, 28.66], [-5.55, 2.27, 27.89], [-3.63, 1.65, 27.89], [-4.57, 2.02, 26.96], [-0.39, 6.04, 41.12], [-0.06, 6.99, 40.18], [-2.39, 0.18, 40.19], [-1.23, 7.68, 39.37], [-2.07, 5.22, 39.38], [-4.15, 7.26, 38.47], [-1.67, 6.46, 38.47], [-0.38, 6.04, 37.6], [-2.91, 6.86, 37.59], [-8.37, 7.27, 36.7], [-2.49, 8.09, 36.7], [-1.23, 7.68, 35.81], [-2.07, 5.22, 35.81], [-4.17, 7.27, 34.92], [-1.65, 6.45, 34.92], [-0.38, 6.04, 34.03], [-2.91, 6.86, 34.03], [-3.33, 5.63, 33.14], [-2.49, 8.09, 33.14], [-1.23, 7.68, 32.25], [-2.07, 5.22, 32.25], [-4.17, 7.27, 31.36], [-1.65, 6.45, 31.36], [-0.38, 6.05, 30.47], [-2.9, 6.86, 30.45], [-3.36, 5.62, 29.58], [-2.48, 8.11, 29.57], [-1.22, 7.69, 28.66], [-2.07, 5.22, 28.7], [-4.03, 7.23, 27.69], [-1.89, 6.54, 27.9], [-2.84, 6.8, 26.92]], "relaxed_positions_A": [[-8.41, 2.05, 6.88], [-2.1, 2.05, 8.09], [-8.41, 8.16, 9.25], [-8.41, 4.13, 9.25], [-2.1, 6.14, 10.44], [-2.1, 2.05, 10.45], [-4.2, 2.05, 11.66], [-4.2, 6.14, 11.68], [-2.11, 8.19, 12.88], [-2.11, 4.1, 12.88], [0.0, 6.14, 14.1], [0.0, 2.05, 14.1], [-2.1, 2.05, 15.31], [-2.1, 6.14, 15.31], [0.0, 0.0, 16.52], [0.0, 4.1, 16.52], [-2.1, 6.14, 17.74], [-2.1, 2.05, 17.74], [-4.21, 2.05, 18.95], [-4.21, 6.14, 18.95], [-2.1, 0.03, 20.17], [-2.1, 4.07, 20.17], [0.02, 6.14, 21.36], [-8.4, 2.05, 21.42], [-2.09, 2.05, 22.63], [-2.09, 6.12, 22.51], [-4.16, 8.18, 23.82], [-4.2, 4.13, 23.94], [-2.05, 6.04, 24.88], [-5.23, 7.6, 26.95], [-4.21, 2.05, 6.88], [-6.31, 2.05, 8.09], [-4.2, 8.16, 9.25], [-4.2, 4.13, 9.25], [-6.31, 6.14, 10.44], [-6.31, 2.05, 10.45], [-8.41, 2.05, 11.66], [-8.41, 6.14, 11.68], [-6.31, 8.19, 12.88], [-6.31, 4.1, 12.88], [-4.21, 6.14, 14.1], [-4.21, 2.05, 14.1], [-6.31, 2.05, 15.31], [-6.31, 6.14, 15.31], [-4.21, 0.0, 16.52], [-4.21, 4.1, 16.52], [-6.31, 6.14, 17.74], [-6.31, 2.05, 17.74], [-8.41, 2.05, 18.95], [-8.41, 6.14, 18.95], [-6.3, 0.03, 20.17], [-6.3, 4.07, 20.17], [-4.19, 6.15, 21.37], [-4.2, 2.08, 21.44], [-6.29, 2.06, 22.63], [-6.29, 6.13, 22.52], [-0.01, 8.17, 23.8], [-8.35, 4.1, 23.84], [-6.3, 6.27, 24.91], [-0.24, 5.97, 26.98], [-7.17, 2.75, 41.21], [-6.84, 3.7, 40.28], [-0.76, 5.08, 40.28], [-8.0, 4.39, 39.47], [-0.44, 1.93, 39.48], [-2.51, 3.97, 38.56], [-8.45, 3.17, 38.56], [-7.16, 2.75, 37.69], [-1.28, 3.57, 37.68], [-6.74, 3.98, 36.79], [-0.86, 4.8, 36.79], [-8.0, 4.39, 35.9], [-0.43, 1.93, 35.9], [-2.54, 3.98, 35.01], [-8.42, 3.16, 35.01], [-7.16, 2.75, 34.12], [-1.28, 3.57, 34.12], [-1.7, 2.34, 33.23], [-0.86, 4.8, 33.23], [-8.0, 4.39, 32.34], [-0.43, 1.93, 32.34], [-2.54, 3.98, 31.45], [-8.42, 3.16, 31.45], [-7.17, 2.75, 30.57], [-1.27, 3.56, 30.57], [-1.7, 2.32, 29.68], [-0.85, 4.81, 29.68], [-8.02, 4.37, 28.76], [-0.43, 1.93, 28.77], [-2.26, 3.87, 27.98], [-0.33, 3.24, 27.95], [-1.33, 3.52, 27.04], [-3.8, 4.39, 41.21], [-3.47, 5.34, 40.28], [-5.81, 6.72, 40.28], [-4.64, 6.03, 39.47], [-5.48, 3.57, 39.48], [-7.56, 5.61, 38.56], [-5.08, 4.81, 38.56], [-3.8, 4.39, 37.69], [-6.32, 5.21, 37.68], [-3.38, 5.62, 36.79], [-5.9, 6.44, 36.79], [-4.64, 6.03, 35.9], [-5.48, 3.57, 35.9], [-7.58, 5.62, 35.01], [-5.06, 4.8, 35.01], [-3.8, 4.39, 34.12], [-6.32, 5.21, 34.12], [-6.74, 3.98, 33.23], [-5.9, 6.44, 33.23], [-4.64, 6.03, 32.34], [-5.48, 3.57, 32.34], [-7.58, 5.62, 31.45], [-5.06, 4.8, 31.45], [-3.8, 4.39, 30.57], [-6.33, 5.21, 30.56], [-6.78, 3.97, 29.67], [-5.91, 6.45, 29.65], [-4.63, 6.0, 28.74], [-5.5, 3.58, 28.79], [-7.5, 5.56, 27.82], [-5.37, 4.88, 27.98], [-6.34, 5.15, 27.04], [-5.48, 7.67, 41.21], [-5.16, 0.42, 40.28], [-7.49, 1.8, 40.28], [-6.32, 1.11, 39.47], [-7.16, 6.84, 39.48], [-0.83, 0.69, 38.56], [-6.77, 8.08, 38.56], [-5.48, 7.66, 37.69], [-8.0, 0.29, 37.68], [-5.06, 0.7, 36.79], [-7.58, 1.52, 36.79], [-6.32, 1.11, 35.9], [-7.16, 6.85, 35.9], [-0.86, 0.7, 35.01], [-6.74, 8.07, 35.01], [-5.48, 7.66, 34.12], [-8.0, 0.29, 34.12], [-8.42, 7.25, 33.23], [-7.58, 1.52, 33.23], [-6.32, 1.11, 32.34], [-7.16, 6.85, 32.34], [-0.86, 0.7, 31.45], [-6.74, 8.07, 31.45], [-5.47, 7.66, 30.56], [-8.0, 0.29, 30.56], [-8.41, 7.24, 29.67], [-7.57, 1.54, 29.67], [-6.3, 1.12, 28.77], [-7.16, 6.85, 28.77], [-0.53, 0.61, 27.94], [-6.97, 8.17, 27.94], [-7.94, 0.35, 27.05], [-2.12, 1.11, 41.21], [-1.79, 2.06, 40.28], [-4.12, 3.44, 40.28], [-2.96, 2.75, 39.47], [-3.8, 0.29, 39.48], [-5.88, 2.33, 38.56], [-3.4, 1.53, 38.56], [-2.12, 1.11, 37.69], [-4.64, 1.93, 37.68], [-1.7, 2.34, 36.79], [-4.22, 3.16, 36.79], [-2.96, 2.75, 35.9], [-3.8, 0.29, 35.9], [-5.9, 2.34, 35.01], [-3.38, 1.52, 35.01], [-2.12, 1.11, 34.12], [-4.64, 1.93, 34.12], [-5.06, 0.7, 33.23], [-4.22, 3.16, 33.23], [-2.96, 2.75, 32.34], [-3.8, 0.29, 32.34], [-5.9, 2.34, 31.45], [-3.38, 1.52, 31.45], [-2.12, 1.11, 30.56], [-4.64, 1.93, 30.56], [-5.05, 0.68, 29.66], [-4.22, 3.18, 29.69], [-2.96, 2.75, 28.79], [-3.78, 0.29, 28.74], [-5.6, 2.27, 27.96], [-3.67, 1.63, 27.96], [-4.61, 2.05, 27.06], [-0.44, 6.03, 41.21], [-0.11, 6.98, 40.28], [-2.44, 0.16, 40.28], [-1.28, 7.67, 39.47], [-2.12, 5.21, 39.48], [-4.2, 7.25, 38.56], [-1.72, 6.44, 38.56], [-0.43, 6.03, 37.69], [-2.96, 6.85, 37.68], [-8.42, 7.25, 36.79], [-2.54, 8.07, 36.79], [-1.28, 7.66, 35.9], [-2.12, 5.21, 35.9], [-4.22, 7.25, 35.01], [-1.7, 6.44, 35.01], [-0.43, 6.03, 34.12], [-2.96, 6.85, 34.12], [-3.38, 5.62, 33.23], [-2.54, 8.07, 33.23], [-1.28, 7.66, 32.34], [-2.12, 5.21, 32.34], [-4.22, 7.25, 31.45], [-1.7, 6.44, 31.45], [-0.43, 6.02, 30.57], [-2.96, 6.85, 30.55], [-3.4, 5.6, 29.66], [-2.54, 8.09, 29.65], [-1.27, 7.66, 28.76], [-2.12, 5.2, 28.79], [-4.09, 7.22, 27.76], [-1.91, 6.5, 27.96], [-2.9, 6.78, 27.01]], "largest_force_eV_per_A": 0.168}, "notes_on_the_results": {"warnings": ["The slab of BN carries a field, by which its levels are put 0.29 eV higher at the interface than in its middle. The values are less sure for that.", "Alone, the slab of BN has states deep in its gap, as a face that isn't fully reconstructed does. Its bare levels, the dipole and the work may therefore be far from a real surface's, and so may the line-up where the crystals hardly bond.", "The joined cell has rearranged, moving an atom of F in LaSeF by 1.9 Å, and another search could end elsewhere.", "The crystals have begun to react or mix, and the values include that. These atoms have lost at least half of their shortest bonds to their own crystal, and are bonded to the other: 1 F of LaSeF (from La to B)."]}, "run_times": ["structure search with the learned potential PET-MAD and D3 (220 atoms): 1,522 s on 16 vCPUs (AMD EPYC).", "r²SCAN+rVV10 potentials and edges of a bulk crystal in our DFT code, 2 runs (2 to 6 atoms): 5 to 6 s each on 16 vCPUs (AMD EPYC).", "HSE06 band edges of a bulk crystal in our DFT code, 2 runs (2 to 6 atoms): 6 to 10 s each on 16 vCPUs (AMD EPYC).", "r²SCAN+rVV10 relaxation of a slab in our DFT code, 7 runs (60 to 220 atoms): 67 to 1,273 s each on 16 vCPUs (AMD EPYC, Intel Xeon).", "r²SCAN+rVV10 single point of a slab in our DFT code, 5 runs (60 to 220 atoms): 37 to 420 s each on 16 vCPUs (AMD EPYC, Intel Xeon)."]}